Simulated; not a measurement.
{"series": "The 180° wall on (10-10), the zigzag inversion boundary IDB*, in AlN, a bulk crystal strained across its polar axis, by +4% in both directions, with c relaxed, as in a film, with a defect at (0.333, 0.667, 0) of the non-polar parent's cell, in a supercell of 216 sites", "what_changes": "the defect", "about": "These values are gathered from the members' own records, and the series may have further members that aren't given here. A pair of members is compared in the methods that have both. The methods disagree on it if two put it in opposite orders, each by more than any stated margin, and it's otherwise too close to tell if one is within that margin. Signs are counted likewise. A percentage is null where the mean size is within the margin. Agreement between methods doesn't show that they're right.", "quantities": [{"quantity": "the defect's binding energy to the wall, in eV", "methods_and_checks": ["Plane-wave PAW DFT at 0 K in the DFT code. The structures are r²SCAN+rVV10's, and the other methods are single points on those, scaled to their own lattices. No measured binding energy was found. In cells of 1.5 to 2.25 times the area, those of 54 cases in wurtzites changed on average by 7% of their mean size (one more took another form), three in PbTiO₃ by 27% and nine in HfO₂ by 23%."], "members": [{"member": "B in place of Al, neutral", "r²SCAN+rVV10": 0.058, "r²SCAN": 0.057, "PBEsol": 0.062, "LDA": 0.063, "HSE06": 0.061}, {"member": "Hf in place of Al, with a charge of +1", "r²SCAN+rVV10": 0.114, "r²SCAN": 0.109, "PBEsol": 0.116, "LDA": 0.122, "HSE06": 0.123}, {"member": "Mg in place of Al, with a charge of −1", "r²SCAN+rVV10": 0.137, "r²SCAN": 0.132, "PBEsol": 0.136, "LDA": 0.141, "HSE06": 0.136}, {"member": "Sc in place of Al, neutral", "r²SCAN+rVV10": 0.164, "r²SCAN": 0.159, "PBEsol": 0.161, "LDA": 0.169, "HSE06": 0.164}, {"member": "Si in place of Al, with a charge of +1", "r²SCAN+rVV10": 0.064, "r²SCAN": 0.064, "PBEsol": 0.061, "LDA": 0.061, "HSE06": 0.065}, {"member": "Y in place of Al, neutral", "r²SCAN+rVV10": 0.195, "r²SCAN": 0.189, "PBEsol": 0.197, "LDA": 0.205, "HSE06": 0.198}], "agreement": {"margin": 0.02, "all methods": {"on_each_member's_sign": {"agree": 6, "disagree": 0}, "on_each_pair's_order": {"agree": 13, "disagree": 0, "too_close_to_tell": 2}}, "r²SCAN against r²SCAN+rVV10": {"on_each_member's_sign": {"agree": 6, "disagree": 0}, "on_each_pair's_order": {"agree": 14, "disagree": 0, "too_close_to_tell": 1}, "mean_difference": -0.00367, "mean_absolute_difference_as_percent_of_the_mean_size": 3.0, "mean_absolute_difference_in_changes_between_members_as_percent_of_their_mean_size": 4.2}, "PBEsol against r²SCAN+rVV10": {"on_each_member's_sign": {"agree": 6, "disagree": 0}, "on_each_pair's_order": {"agree": 13, "disagree": 0, "too_close_to_tell": 2}, "mean_difference": 0.000167, "mean_absolute_difference_as_percent_of_the_mean_size": 2.0, "mean_absolute_difference_in_changes_between_members_as_percent_of_their_mean_size": 5.3}, "LDA against r²SCAN+rVV10": {"on_each_member's_sign": {"agree": 6, "disagree": 0}, "on_each_pair's_order": {"agree": 13, "disagree": 0, "too_close_to_tell": 2}, "mean_difference": 0.00483, "mean_absolute_difference_as_percent_of_the_mean_size": 4.8, "mean_absolute_difference_in_changes_between_members_as_percent_of_their_mean_size": 7.6}, "HSE06 against r²SCAN+rVV10": {"on_each_member's_sign": {"agree": 6, "disagree": 0}, "on_each_pair's_order": {"agree": 13, "disagree": 0, "too_close_to_tell": 2}, "mean_difference": 0.0025, "mean_absolute_difference_as_percent_of_the_mean_size": 2.3, "mean_absolute_difference_in_changes_between_members_as_percent_of_their_mean_size": 6.1}}}, {"quantity": "the barrier of the step through the defect, as the mean of its two directions, less the clean wall's, in eV", "methods_and_checks": ["Plane-wave PAW DFT at 0 K in the DFT code. The structures are r²SCAN+rVV10's, and the other methods are single points on those, scaled to their own lattices. These barriers are for a periodic cell, and none has been checked against a measurement. In AlN eight defects' effects on one changed by 100% of their mean size, on average, in a cell of twice the area. The wall was held flat, so that all the rows of atoms in one plane reverse together. A wall that moves row by row meets lower barriers."], "members": [{"member": "B in place of Al, neutral", "note": "Band 1 didn't fully converge, and the largest force at its top is 0.02 eV/Å.", "r²SCAN+rVV10": -0.069, "r²SCAN": -0.082, "PBEsol": -0.039, "LDA": -0.036, "HSE06": -0.068}, {"member": "Hf in place of Al, with a charge of +1", "r²SCAN+rVV10": -0.219, "r²SCAN": -0.222, "PBEsol": -0.208, "LDA": -0.213, "HSE06": -0.225}, {"member": "Mg in place of Al, with a charge of −1", "r²SCAN+rVV10": -0.046, "r²SCAN": -0.041, "PBEsol": -0.03, "LDA": -0.05, "HSE06": -0.034}, {"member": "Sc in place of Al, neutral", "r²SCAN+rVV10": -0.043, "r²SCAN": -0.037, "PBEsol": -0.058, "LDA": -0.065, "HSE06": -0.04}, {"member": "Si in place of Al, with a charge of +1", "r²SCAN+rVV10": 0.57, "r²SCAN": 0.576, "PBEsol": 0.516, "LDA": 0.521, "HSE06": 0.588}, {"member": "Y in place of Al, neutral", "r²SCAN+rVV10": 0.083, "r²SCAN": 0.089, "PBEsol": 0.056, "LDA": 0.057, "HSE06": 0.082}], "agreement": {"margin": 0.02, "all methods": {"on_each_member's_sign": {"agree": 6, "disagree": 0}, "on_each_pair's_order": {"agree": 12, "disagree": 1, "too_close_to_tell": 2}}, "r²SCAN against r²SCAN+rVV10": {"on_each_member's_sign": {"agree": 6, "disagree": 0}, "on_each_pair's_order": {"agree": 14, "disagree": 0, "too_close_to_tell": 1}, "mean_difference": 0.00117, "mean_absolute_difference_as_percent_of_the_mean_size": 3.8, "mean_absolute_difference_in_changes_between_members_as_percent_of_their_mean_size": 2.8}, "PBEsol against r²SCAN+rVV10": {"on_each_member's_sign": {"agree": 6, "disagree": 0}, "on_each_pair's_order": {"agree": 12, "disagree": 0, "too_close_to_tell": 3}, "mean_difference": -0.0065, "mean_absolute_difference_as_percent_of_the_mean_size": 14.9, "mean_absolute_difference_in_changes_between_members_as_percent_of_their_mean_size": 13.1}, "LDA against r²SCAN+rVV10": {"on_each_member's_sign": {"agree": 6, "disagree": 0}, "on_each_pair's_order": {"agree": 12, "disagree": 1, "too_close_to_tell": 2}, "mean_difference": -0.0103, "mean_absolute_difference_as_percent_of_the_mean_size": 13.6, "mean_absolute_difference_in_changes_between_members_as_percent_of_their_mean_size": 11.9}, "HSE06 against r²SCAN+rVV10": {"on_each_member's_sign": {"agree": 6, "disagree": 0}, "on_each_pair's_order": {"agree": 14, "disagree": 0, "too_close_to_tell": 1}, "mean_difference": 0.0045, "mean_absolute_difference_as_percent_of_the_mean_size": 4.0, "mean_absolute_difference_in_changes_between_members_as_percent_of_their_mean_size": 3.7}}}, {"quantity": "the highest climb to pass the defect, in the harder direction, less the clean wall's barrier, in eV", "methods_and_checks": ["Plane-wave PAW DFT at 0 K in the DFT code. The structures are r²SCAN+rVV10's, and the other methods are single points on those, scaled to their own lattices. These barriers are for a periodic cell, and none has been checked against a measurement. In AlN eight defects' effects on one changed by 100% of their mean size, on average, in a cell of twice the area. The wall was held flat, so that all the rows of atoms in one plane reverse together. A wall that moves row by row meets lower barriers."], "members": [{"member": "B in place of Al, neutral", "note": "Band 1 didn't fully converge, and the largest force at its top is 0.02 eV/Å.", "r²SCAN+rVV10": 0.058, "r²SCAN": 0.057, "PBEsol": 0.062, "LDA": 0.063, "HSE06": 0.062}, {"member": "Hf in place of Al, with a charge of +1", "r²SCAN+rVV10": 0.147, "r²SCAN": 0.141, "PBEsol": 0.142, "LDA": 0.149, "HSE06": 0.153}, {"member": "Mg in place of Al, with a charge of −1", "r²SCAN+rVV10": 0.162, "r²SCAN": 0.155, "PBEsol": 0.158, "LDA": 0.165, "HSE06": 0.157}, {"member": "Sc in place of Al, neutral", "r²SCAN+rVV10": 0.171, "r²SCAN": 0.165, "PBEsol": 0.167, "LDA": 0.175, "HSE06": 0.17}, {"member": "Si in place of Al, with a charge of +1", "r²SCAN+rVV10": 0.645, "r²SCAN": 0.65, "PBEsol": 0.589, "LDA": 0.597, "HSE06": 0.663}, {"member": "Y in place of Al, neutral", "r²SCAN+rVV10": 0.204, "r²SCAN": 0.198, "PBEsol": 0.207, "LDA": 0.214, "HSE06": 0.207}], "agreement": {"margin": 0.02, "all methods": {"on_each_member's_sign": {"agree": 6, "disagree": 0}, "on_each_pair's_order": {"agree": 12, "disagree": 0, "too_close_to_tell": 3}}, "r²SCAN against r²SCAN+rVV10": {"on_each_member's_sign": {"agree": 6, "disagree": 0}, "on_each_pair's_order": {"agree": 13, "disagree": 0, "too_close_to_tell": 2}, "mean_difference": -0.0035, "mean_absolute_difference_as_percent_of_the_mean_size": 2.2, "mean_absolute_difference_in_changes_between_members_as_percent_of_their_mean_size": 2.4}, "PBEsol against r²SCAN+rVV10": {"on_each_member's_sign": {"agree": 6, "disagree": 0}, "on_each_pair's_order": {"agree": 13, "disagree": 0, "too_close_to_tell": 2}, "mean_difference": -0.0103, "mean_absolute_difference_as_percent_of_the_mean_size": 5.5, "mean_absolute_difference_in_changes_between_members_as_percent_of_their_mean_size": 10.4}, "LDA against r²SCAN+rVV10": {"on_each_member's_sign": {"agree": 6, "disagree": 0}, "on_each_pair's_order": {"agree": 13, "disagree": 0, "too_close_to_tell": 2}, "mean_difference": -0.004, "mean_absolute_difference_as_percent_of_the_mean_size": 5.2, "mean_absolute_difference_in_changes_between_members_as_percent_of_their_mean_size": 9.6}, "HSE06 against r²SCAN+rVV10": {"on_each_member's_sign": {"agree": 6, "disagree": 0}, "on_each_pair's_order": {"agree": 12, "disagree": 0, "too_close_to_tell": 3}, "mean_difference": 0.00417, "mean_absolute_difference_as_percent_of_the_mean_size": 2.7, "mean_absolute_difference_in_changes_between_members_as_percent_of_their_mean_size": 4.4}}}]}